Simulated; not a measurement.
{"reaction": "BBr3 + H2O2 → BBr2OOH + HBr", "what": "Protolysis in the gas: the OOH of H2O2 takes the place of Br on B, and that leaves with its H.", "about": "One reaction of two uncharged molecules in the gas. The first is a precursor for atomic layer or chemical vapour deposition, a fragment of one or the product of its earlier exchanges, and the other a co-reactant, etchant, by-product or radical that it may meet. Such reactions run where doses overlap, and are only analogues of those on a surface. The reaction was listed by rule, so the same pair may react faster in another way, and its molecules may never have been made. Each is taken as a monomer, though some, such as BH3 and many of Al's, dimerise. Formulas show which atoms are joined, and no multiple bonds.", "method": {"program": "PySCF 2.15.1, in Gaussian basis sets with density fitting. Elements beyond Kr have scalar-relativistic core potentials, and lighter ones no relativity.", "search": "The learned potential OrbMol-v2 searched each molecule's shapes, conformers and spins. It sought the path from random guesses with the bonds half made, and by drawing the free molecules together, and followed each saddle down on both sides. Isomers of one complex are taken to interconvert freely.", "structures": "The lowest few forms of each molecule and the lowest path's saddles were relaxed in ωB97X-D3(BJ), in def2-TZVP with def2-SVP on C and H. So were that path's intermediates, and the reactants' complex and the deepest one where the potential binds them by over 34 kJ/mol, in one whole spin. That functional also gave the harmonic vibrations (by finite differences), the dipoles, the Mayer bond orders and the Hirshfeld charges, whose free atoms are spherical, spin-restricted Hartree–Fock ones.", "energies": "Single points on those structures in def2-TZVPD, with no counterpoise correction. ωB97M-V is the main method, and each molecule has the spin that is lowest in it. Open shells are unrestricted, and so is a singlet saddle, pair's complex or molecule with a partly filled d shell, where ωB97X-D3(BJ) finds that lower. Those states were tested for stability only in that functional, from which the others start. The d⁰ molecules of Cr, Ru and Os were tested too, unless a doubt says otherwise, but are taken as open shells only where all four functionals prefer that by 8 kJ/mol or more, since exact exchange favours it. Other singlet molecules are restricted and untested. r²SCAN has no exact exchange, and usually puts barriers too low. Spin–orbit coupling is left out, but for the levels of free O, OH and halogen atoms, which are from separate first-order PBE0 runs in our DFT code.", "CCSD(T)": "On restricted Hartree–Fock orbitals with a frozen core, in def2-TZVPP, plus MP2's change on going to def2-QZVPP. It isn't extrapolated to a complete basis. Transition metals' outer s and p shells, and the d shells of Ga to Br and In to I, are correlated in these valence bases with no counterpoise correction, which overbinds their saddles and complexes (by up to 26 kJ/mol, or 39%, in a few tests in MP2).", "thermal_terms": "Ideal gases at 1 bar, of rigid rotors with unscaled harmonic vibrations, each in one conformer. The entropy of modes under about 100 cm⁻¹ is damped by Grimme's formula. All the methods share these terms.", "rates": "Transition-state theory from the free reactants over each saddle, with Eckart's tunnelling. That is in series with their meeting, as hard spheres 5 Å across, and with the products' parting, by detailed balance with such a meeting (or for a single product, with its falling apart at kT/h). They're forward rates, in the limit of high pressure, with any complex in a steady state. An error of 10 kJ/mol changes one eightfold at 300 °C. The shared entropies' error can be tenfold too, and isn't in the spread."}, "known_errors": ["Against measurements on small molecules, ωB97M-V missed three of our five marks. Its reaction enthalpies are off by 7 kJ/mol on average (8%) in 27 cases with no transition metal, which passed, and by 20 (24%) in 14 with one, which missed. Its 16 rates of abstraction are off threefold on average, which passed. Its 12 other rates are off twentyfold, and their changes between like cases by 106%, which missed. The worst are its only two of transition metals: Ti(NMe2)4 with NH3 is ten million times too slow, for no known reason, and Fe(CO)4 with H2, which changes spin, 20,000 times too fast. Its 20 activation energies are off by 7 kJ/mol (42%), which missed. In that order CCSD(T), which lacks that Ti case, is off by 6%, 16%, elevenfold, eightfold and 21%. Four more cases have no calculated rate. Nearly all the rates are of silanes and germanes, and none is of Mo, W, Ru, Rh or Ir, nor of an exchange between centres, a silylation, an addition to an oxo or a transfer of O.", "In 47 random cases with a rate, most of them small, a separate search from other random starts gave one over ten times higher in 1 (2%), by 300,000 times, and over ten times lower in 2.", "DFT refines only the potential's lowest saddle for a stage, unless that fails. "], "molecules": {"BBr3": {"spin": "singlet", "reacting_bonds": ["B–Br 1.89 Å, order 1.38"], "charges_e": ["B +0.09"], "dipole_D": 0.0, "symmetry_number": 6}, "H2O2": {"spin": "singlet", "reacting_bonds": ["H–O 0.97 Å, order 0.98"], "dipole_D": 1.85, "symmetry_number": 2}, "BBr2OOH": {"spin": "singlet", "reacting_bonds": ["B–O 1.35 Å, order 1.38; summed over that group's 2 donor atoms, 1.43"], "charges_e": ["B +0.16"], "dipole_D": 2.02, "symmetry_number": 1}, "HBr": {"spin": "singlet", "reacting_bonds": ["H–Br 1.42 Å, order 0.99"], "dipole_D": 0.95, "symmetry_number": 1}}, "reaction_enthalpy_at_298_K_kJ_mol": {"ωB97M-V": -62.8, "PW6B95-D3(BJ)": -59.8, "PBE0-D3(BJ)": -55.1, "r²SCAN-D4": -63.9, "CCSD(T)": -58.4, "range": "8.8 kJ/mol, 15% of their mean size", "signs": "agree"}, "of_which_zero_point_kJ_mol": -7.7, "reaction_entropy_at_298_K_J_mol_K": -6.2, "ωB97M-V_reaction_free_energy_at_1_bar_kJ_mol": {"100 °C": -60.4, "200 °C": -60.0, "300 °C": -59.7, "400 °C": -59.4}, "paths": [{"whole_spin": "singlet", "tries": 264, "path": "The lowest found. A lower one may exist.", "stages": [{"saddle_between": "the reactants' complex and the products' complex, by descents in DFT", "imaginary_mode_cm-1": "1196i", "enthalpy_over_the_free_reactants_at_298_K_kJ_mol": {"ωB97M-V": 36.8, "PW6B95-D3(BJ)": 39.2, "PBE0-D3(BJ)": 28.5, "r²SCAN-D4": 18.8, "CCSD(T)": 41.0, "range": "22.2 kJ/mol, 68% of their mean size", "signs": "agree"}, "of_which_zero_point_kJ_mol": -8.8, "entropy_at_298_K_J_mol_K": -153.6, "parting": ["B–Br 2.37 Å, order 0.65", "H–O 1.29 Å, order 0.34"], "forming": ["B–O 1.49 Å, order 0.95; summed over that group's 2 donor atoms, 1.04", "H–Br 1.64 Å, order 0.58"], "charge_on_the_first_reactants_atoms_e": -0.08, "structure_Å": "Br 0.00 0.00 0.00; B 1.07 0.55 -1.49; Br 2.45 -1.28 -2.03; Br 2.13 2.16 -1.35; O 0.36 0.31 -2.78; H 1.11 -0.75 -2.82; O 0.85 1.02 -3.92; H 1.27 1.81 -3.51"}], "lowest_complexes_found": [{"what": "the reactants' complex", "enthalpy_over_the_free_reactants_at_298_K_kJ_mol": {"ωB97M-V": -38.0, "PW6B95-D3(BJ)": -29.5, "PBE0-D3(BJ)": -37.3, "r²SCAN-D4": -37.4, "range": "8.5 kJ/mol, 24% of their mean size", "signs": "agree"}, "entropy_at_298_K_J_mol_K": -159.4, "parting": ["B–Br 1.99 Å, order 1.15", "H–O 0.99 Å, order 0.91"], "forming": ["B–O 1.64 Å, order 0.72; summed over that group's 2 donor atoms, 0.77", "H–Br 2.32 Å, order 0.10"], "charge_on_the_first_reactants_atoms_e": -0.28}]}], "rates": {"°C": [100, 200, 300, 400], "log10_rate_constant_cm3_per_molecule_and_s": {"ωB97M-V": [-19.2, -18.1, -17.4, -16.8], "PW6B95-D3(BJ)": [-19.5, -18.4, -17.6, -17.0], "PBE0-D3(BJ)": [-18.1, -17.2, -16.6, -16.2], "r²SCAN-D4": [-16.7, -16.2, -15.8, -15.4], "CCSD(T)": [-19.8, -18.6, -17.8, -17.1], "range": [3.1, 2.4, 2.0, 1.7]}, "ωB97M-V_log10_chance_per_collision": [-9.8, -8.8, -8.1, -7.6], "ωB97M-V_limited_at_300_°C_by": "a saddle", "ωB97M-V_tunnelling_factor_at_the_highest_saddle": [2.7, 1.8, 1.5, 1.3]}, "run_times": ["search over shapes, conformers and spins, with the learned potential OrbMol-v2, 4 runs (2 to 6 atoms): 14 to 47 s each on 4 vCPUs (AMD EPYC).", "ωB97X-D3(BJ) relaxations and vibrations, and single points in four functionals, in PySCF, 2 runs (4 to 6 atoms): 130 to 200 s each on 8 vCPUs (AMD EPYC, Intel Xeon).", "ωB97X-D3(BJ) relaxations and vibrations, and single points in four functionals, in PySCF, 2 runs (2 to 4 atoms): 10 to 23 s each on 4 vCPUs (AMD EPYC).", "search for a reaction's path, with the learned potential OrbMol-v2, 2 runs (8 atoms): 132 to 263 s each on 16 vCPUs (AMD EPYC, Intel Xeon).", "ωB97X-D3(BJ) saddle search and vibrations, and single points in four functionals, in PySCF (8 atoms): 1,649 s on 8 vCPUs (Intel Xeon).", "ωB97X-D3(BJ) relaxation of a complex, its vibrations, and single points in four functionals, in PySCF (8 atoms): 718 s on 8 vCPUs (AMD EPYC).", "CCSD(T) in a triple-zeta basis, and MP2 in that and a quadruple-zeta one, in PySCF (8 atoms): 1,054 s on 16 vCPUs (AMD EPYC).", "CCSD(T) in a triple-zeta basis, and MP2 in that and a quadruple-zeta one, in PySCF, 2 runs (4 to 6 atoms): 186 to 367 s each on 8 vCPUs (AMD EPYC, Intel Xeon).", "CCSD(T) in a triple-zeta basis, and MP2 in that and a quadruple-zeta one, in PySCF, 2 runs (2 to 4 atoms): 6 to 10 s each on 4 vCPUs (AMD EPYC)."]}